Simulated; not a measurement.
{"formula": "Ra2H2Te", "space_group": "I4/mmm", "property": "effective masses", "method": {"name": "r²SCAN+rVV10 without spin–orbit coupling or phonons, as the bare bands' conductivity masses, averaged over each edge's carriers at 300 K", "program": "The DFT code and BoltzTraP2 26.3.1", "known_error": "In our tests against HSE06 with spin–orbit coupling, r²SCAN's mean masses were 8% off for the electrons of 12 semiconductors and 13% off for the holes of nine, which were mostly too light."}, "notes": ["A carrier's mass is the harmonic mean over directions.", "The distance to the next band is the least at one k-point, among the states within 0.1 eV of the edge.", "Spin–orbit coupling on its heavy atoms can change the masses markedly.", "Coordinates of k are in the reciprocal axes of the conventional cell.", "The remaining notes are on the crystal's structure and ground state.", "Nearly all the compounds of Ra from which the hull is built are copies of like elements' compounds, so a missing competing phase is likelier than usual.", "The gap in r²SCAN+rVV10 is typically 20 to 30% too narrow, by our tests.", "With spin–orbit coupling a gap in r²SCAN+rVV10 is usually too narrow, so it needn't be nearer the real one than the gap without."], "values": {"electron_mass_mₑ": 0.42, "electron_masses_by_direction_mₑ": {"in the ab plane": 0.77, "along c": 0.22}, "electron_density_of_states_mass_mₑ": 0.49, "effective_density_of_conduction_states_at_300_K_per_cm3": 8.6e+18, "conduction_bottom_at": "zone-boundary point k = (0, 0, 1)", "distance_to_the_next_conduction_band_eV": 1.39, "hole_mass_mₑ": 2.2, "hole_masses_by_direction_mₑ": {"in the ab plane": 1.5, "along c": 18}, "hole_density_of_states_mass_mₑ": 9.0, "effective_density_of_valence_states_at_300_K_per_cm3": 6.7e+20, "valence_top_at": "near k = (0.03, 0.03, 0)", "distance_to_the_next_valence_band_eV": 0.0}, "structure": {"cell": {"a": 4.5, "c": 14.289}, "sites": [["Ra", "4e", 0, 0, 0.36], ["H", "4d", 0, 0.5, 0.25], ["Te", "2a", 0, 0, 0]], "relaxed_in": "r²SCAN+rVV10", "starting_structure": "a guess, made by putting other elements into another crystal's structure, with its cell estimated from like compounds, by learned potentials and a fit to DFT's volumes"}, "ground_state": {"method": "r²SCAN+rVV10", "program": "dft", "energy_above_hull_meV_per_atom": 0, "magnetic_order": "none"}, "run_times": {"this_property": ["r²SCAN+rVV10 single point with band energies, 4 runs (5 atoms, 75 k-points): from 15 s (bands at 48 k-points) to 30 s (bands at 209 k-points) on 4 vCPUs (Intel Xeon), summing to 82 s.", "r²SCAN+rVV10 single point with band energies, 3 runs (5 atoms, 75 k-points): from 7 s to 11 s (both of those: bands at 320 k-points) on 16 vCPUs, summing to 29 s.", "BoltzTraP2, band interpolation and Boltzmann transport (5 atoms, 4 bands, 578 irreducible k-points): 20 s on 4 vCPUs (AMD EPYC).", "Together these used 15 vCPU-minutes."]}}